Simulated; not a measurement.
{"series": "Thermal ALD on tetragonal WSi₂(112) with SiH3CH3", "what_changes": "the metal's precursor", "about": "These values are gathered from the members' own records, and the series may have further members that aren't given here. A pair of members is compared in the methods that have both. The methods disagree on it if two put it in opposite orders, each by more than any stated margin, and it's otherwise too close to tell if one is within that margin. Signs are counted likewise. A percentage is null where the mean size is within the margin. Agreement between methods doesn't show that they're right.", "quantities": [{"quantity": "the lowest temperature at which the film grows, limited or not, in K", "methods_and_checks": ["Our own mean-field simulations of thermal ALD on one face of the film, every 25 °C from 50 to 650 °C, with rate constants from plane-wave DFT: rev-vdW-DF2's structures and vibrations, and each functional's single points. Doses are 10 Pa of the precursor for 2 s and 100 Pa of each co-reactant for 10 s. optB88-vdW is close kin to rev-vdW-DF2, and RPBE has no dispersion, which can give a molecule a false barrier to landing. The model has only the film's own surface and buries free carbon only where a quantity says so, so it can miss the decomposition that ends a real window. It assumes that by-products never return, so that an uphill cycle can run, that a dose of Si or B limits itself, and that just one layer of a compound film can react in a cycle, and mixes freely. It also assumes that H and a co-reactant's own species don't crowd the precursor's, though in DFT's layers they do. Many windows rest on that, so a note gives rev-vdW-DF2's value with shared crowding where it differs. Each cycle has its own list of steps, whose choice can change a carbon-bearing precursor's growth hundreds of times, and decide whether there is any. A full layer can jam, since a step's products need their whole size in it, which can give a false lack of growth. Growth can be very sensitive to those sizes: making one residue 7% smaller cut one cycle's a hundredfold, and giving fragments that differ only in H their own sizes, in place of one, moved some onsets by over 200 K, in several functionals alike. Growth counts as the film's where it's near its composition, the precursor doesn't go on depositing with its residues, and no one foreign solid stays favoured, with over one atom a nm² of its foreign elements on the face, through all the doses (in unlimited growth, the precursor's) of the last cycle, or of most of the last ones where they swing. One usually is after some dose, so a real film may be impure. Growth doesn't count as self-limited where a longer dose of the precursor, or of a co-reactant with Al or Zn, was found to raise the deposit steeply, to several layers. All four functionals put every checked deposition from a halide, a carbonyl or RuO4 too far uphill, by about half of its enthalpy's mean size, so a lack of growth, or etching, may be false even where they agree. This model missed our pass mark against published processes (70% of each outcome right, and temperatures within 50 K, better than guessing their median and 75% in order). So did an earlier version, whose cases guided its changes. It ran at its own doses, on flat faces, and is fitted to no case, but wasn't built blind to any. Growth counted, self-limited or not, at any temperature that the paper tried, unless one foreign solid stayed favoured. The figures are rev-vdW-DF2's. Its new cases are too few for a pass. Of 6 processes that grew the metal, it grew it in 3, but all of those are just old cases with one more dose. In 6 that grew an oxide or a nitride, it grew no metal, but nothing else either. For 7 precursors, its temperatures of decomposition were a mean 219 K from the published ones (42% of the absolute temperature; +162 K with its sign), or 120 K (23%; +40 K) if their carbon can become graphite, against 85 K for guessing their median. Many of the published ones are only upper bounds, and one is disputed. On the old cases, which are no test of the changes, it grew the metal in 19 of the 24 that did (RPBE in 4, and rev-vdW-DF2 in 2 if every adsorbate crowds every other), and wrongly in 3 of the 11 that didn't. It was off by 78 K (16%; +58 K) in 18 lowest reported temperatures of growth, against 47 K for guessing, and by 267 K (50%; +255 K) in 8 of decomposition, or 126 K (24%; +37 K) with graphite, against 86 K. Temperatures outside 50 to 650 °C count as those ends, and without graphite 9 of the 15 precursors didn't decompose below 650 °C. Most of the processes that grew the metal burn the ligands of Ru, Rh or Ir, and none confirms the model's growth from a chloride, or of a silicide or an aluminide. The model also missed our pass mark on published processes for Co, Cu, Ni, Pt, W and four nitrides, with no silicide or aluminide among them. They were listed beforehand, but the model was then changed after runs on closely related cycles, and a few weren't calculated. In rev-vdW-DF2 it grew the metal in 13 of 15 that did (7 if every adsorbate crowds every other, and 4 in RPBE), though two of those were only a Cu precursor's own decomposition. The count stayed at 13 until more of nitrogen's steps were added, which made it 14, but that came after these results had been seen, so the gain is no test. It grew the metal in just 2 of 12 more that had been set aside as poorer tests. It grew a conducting nitride in 2 of 10 that did, and only from 450 °C. Of 28 that gave an oxide, another nitride or nothing, it wrongly grew the conductor in 11 (4 with that crowding), and nothing in 14. With O₂ or O₃ as the only co-reactant, all 12 processes of Co, Cu, Ni and W really gave oxides, but it gave the metal in 7. It was off by a mean 122 K (23% of the absolute temperature; +89 K with its sign) in 11 lowest reported temperatures of growth, most of all on the nitrides, against 79 K for guessing their median. In 11 temperatures of decomposition, many only bounds and none on Cu or Ni, it was off by 264 K (51%; +264 K), or 135 K (26%; +84 K) with graphite, against 66 K. Those figures count as 650 °C the 2 that didn't grow below that, and the 7 that didn't decompose (1 with graphite)."], "members": [{"member": "W((CH3)3CN)2(N(CH3)2)2", "note": "None up to 923 K in rev-vdW-DF2, r²SCAN+rVV10, optB88-vdW and RPBE. The cycles already deposit from 798 K in rev-vdW-DF2 (solid Si3N4), 823 K in r²SCAN+rVV10 (solid Si3N4) and 823 K in optB88-vdW (solid Si3N4), and only the favouring of that solid keeps this from counting. How much of it would form wasn't calculated. Any metal from the precursor by itself grows at this compound face's rates, though it would soon cover the face, so such growth may be false. The precursor's carbon has no sink in the model's main runs, so any that stays shuts the face, and limits the growth by assumption. A lack of deposition by the precursor alone, or a window's upper end, is therefore no sign that it's stable. In the other limit, if its carbon can also become graphite with no barrier, which may be too easy, the precursor alone first goes on depositing at 600 °C in rev-vdW-DF2. Only bare C atoms and chains become graphite, so any other fragments can jam the face, and delay that by over 100 K. Near or below the simulated amounts of N* and Si*, DFT's layers rebuild the face or react, so their saturation is unsure, and a real face may go on reacting."}, {"member": "W(C6H6)2", "note": "None up to 923 K in rev-vdW-DF2, r²SCAN+rVV10, optB88-vdW and RPBE. The cycles already deposit from 923 K in rev-vdW-DF2 (solid SiC) and 923 K in optB88-vdW (solid SiC), and only the favouring of that solid keeps this from counting. How much of it would form wasn't calculated. The precursor's carbon has no sink in the model's main runs, so any that stays shuts the face, and limits the growth by assumption. A lack of deposition by the precursor alone, or a window's upper end, is therefore no sign that it's stable. In the other limit, if its carbon can also become graphite with no barrier, which may be too easy, the precursor alone first goes on depositing at 650 °C in rev-vdW-DF2. Only bare C atoms and chains become graphite, so any other fragments can jam the face, and delay that by over 100 K. Near or below the simulated amounts of Si*, DFT's layers rebuild the face or react, so their saturation is unsure, and a real face may go on reacting."}, {"member": "W(CH3)6", "note": "None up to 923 K in rev-vdW-DF2, r²SCAN+rVV10, optB88-vdW and RPBE. The cycles already deposit from 548 K in rev-vdW-DF2 (solid C), 523 K in r²SCAN+rVV10 (solid C) and 573 K in optB88-vdW (solid C), and only the favouring of that solid keeps this from counting. How much of it would form wasn't calculated. Any metal from the precursor by itself grows at this compound face's rates, though it would soon cover the face, so such growth may be false. The precursor's carbon has no sink in the model's main runs, so any that stays shuts the face, and limits the growth by assumption. A lack of deposition by the precursor alone, or a window's upper end, is therefore no sign that it's stable. In the other limit, if its carbon can also become graphite with no barrier, which may be too easy, the precursor alone first goes on depositing at 275 °C in rev-vdW-DF2. Only bare C atoms and chains become graphite, so any other fragments can jam the face, and delay that by over 100 K. Near or below the simulated amounts of CHC* and Si*, DFT's layers rebuild the face or react, so their saturation is unsure, and a real face may go on reacting."}, {"member": "W(CO)6", "note": "None up to 923 K in r²SCAN+rVV10 and RPBE. With shared crowding, none. The cycles already deposit from 698 K in rev-vdW-DF2 (solid SiC), 648 K in r²SCAN+rVV10 (solid SiC) and 698 K in optB88-vdW (solid SiC), and only the favouring of that solid keeps this from counting. How much of it would form wasn't calculated. Any metal from the precursor by itself grows at this compound face's rates, though it would soon cover the face, so such growth may be false. The precursor's carbon has no sink in the model's main runs, so any that stays shuts the face, and limits the growth by assumption. A lack of deposition by the precursor alone, or a window's upper end, is therefore no sign that it's stable. In the other limit, if its carbon can also become graphite with no barrier, which may be too easy, the precursor alone first goes on depositing at 250 °C in rev-vdW-DF2. Only bare C atoms and chains become graphite, so any other fragments can jam the face, and delay that by over 100 K. Near or below the simulated amounts of CHC* and Si*, DFT's layers rebuild the face or react, so their saturation is unsure, and a real face may go on reacting.", "rev-vdW-DF2": 898.0, "optB88-vdW": 848.0}, {"member": "WBr5", "note": "None up to 923 K in RPBE. With shared crowding, 923 K. At 350 °C rev-vdW-DF2 favours solid SiC after SiH3CH3, by 0.68 eV an atom. The model keeps such atoms on top, for another dose to remove, so a real film may be less pure, or that solid. Any metal from the precursor by itself grows at this compound face's rates, though it would soon cover the face, so such growth may be false. WBr4 (which is assumed to be as volatile as WCl4) leaves as fast as its vapour pressure in the model allows at 150 °C in rev-vdW-DF2; 200 °C in optB88-vdW. That rate is an upper bound, and the pressure can be several powers of ten off, so any etching, onset or end of growth there is unsure. Whether the film grows up to 400 °C in rev-vdW-DF2 is reversed if a metal atom can join or leave the film with one halogen, as at a kink. In rev-vdW-DF2 at 300 to 400 °C a dose converts or removes nearly all of the main solid in the one layer within reach, so with a deeper reach it might go on. Near or below the simulated amounts of Br*, CHC* and Si*, DFT's layers rebuild the face or react, so their saturation is unsure, and a real face may go on reacting.", "rev-vdW-DF2": 573.0, "r²SCAN+rVV10": 648.0, "optB88-vdW": 598.0}, {"member": "WCl5", "note": "With shared crowding, none. At 350 °C rev-vdW-DF2 favours solid WCl3 after WCl5, by 0.12 eV an atom; and C after SiH3CH3, by 0.67 eV an atom. The model keeps such atoms on top, for another dose to remove, so a real film may be less pure, or that solid. WCl4 leaves as fast as its vapour pressure in the model allows at 125 to 150 °C in rev-vdW-DF2; 75 °C in r²SCAN+rVV10; 175 °C in optB88-vdW. That rate is an upper bound, and the pressure can be several powers of ten off, so any etching, onset or end of growth there is unsure. Up to 400 °C the film is etched as WCl4 in only some functionals (375 to 400 °C in RPBE), so that may be their error. Whether the film grows up to 400 °C in rev-vdW-DF2 is reversed if a metal atom can join or leave the film with one halogen, as at a kink. In rev-vdW-DF2 at 300 to 400 °C a dose converts or removes nearly all of the main solid in the one layer within reach, so with a deeper reach it might go on. Near or below the simulated amounts of CHC*, Cl* and Si*, DFT's layers rebuild the face or react, so their saturation is unsure, and a real face may go on reacting.", "rev-vdW-DF2": 598.0, "r²SCAN+rVV10": 673.0, "optB88-vdW": 598.0, "RPBE": 923.0}, {"member": "WCl6", "note": "None up to 923 K in RPBE. With shared crowding, none. At 375 °C rev-vdW-DF2 favours solid WCl3 after WCl6, by 0.11 eV an atom; and SiC after SiH3CH3, by 0.77 eV an atom. The model keeps such atoms on top, for another dose to remove, so a real film may be less pure, or that solid. Up to 400 °C the film is etched as WCl5 in only some functionals (325 °C in RPBE), so that may be their error. Up to 400 °C the film is etched as WCl4 in only some functionals (350 to 400 °C in RPBE), so that may be their error. Whether the film grows up to 400 °C in rev-vdW-DF2 is reversed if a metal atom can join or leave the film with one halogen, as at a kink. In rev-vdW-DF2 at 300 to 400 °C a dose converts or removes nearly all of the main solid in the one layer within reach, so with a deeper reach it might go on. Near or below the simulated amounts of CHC*, Cl* and Si*, DFT's layers rebuild the face or react, so their saturation is unsure, and a real face may go on reacting.", "rev-vdW-DF2": 623.0, "r²SCAN+rVV10": 698.0, "optB88-vdW": 648.0}, {"member": "WF6", "note": "With shared crowding, none. At 350 °C rev-vdW-DF2 favours solid SiC after SiH3CH3, by 0.68 eV an atom. The model keeps such atoms on top, for another dose to remove, so a real film may be less pure, or that solid. At 175 °C in rev-vdW-DF2, where no growth is given, W starts to deposit within 200 more cycles, though perhaps not as the pure film. A functional was run so long at one temperature at most, so growth may start late at others too. In rev-vdW-DF2 at 300 to 400 °C a dose converts or removes nearly all of the main solid in the one layer within reach, so with a deeper reach it might go on. Near or below the simulated amounts of CHC*, F* and Si*, DFT's layers rebuild the face or react, so their saturation is unsure, and a real face may go on reacting.", "rev-vdW-DF2": 598.0, "r²SCAN+rVV10": 648.0, "optB88-vdW": 598.0, "RPBE": 923.0}, {"member": "WO2Cl2", "note": "None up to 923 K in r²SCAN+rVV10, optB88-vdW and RPBE. The cycles already deposit from 848 K in rev-vdW-DF2 (solid SiO2) and 848 K in optB88-vdW (solid SiO2), and only the favouring of that solid keeps this from counting. How much of it would form wasn't calculated. SiO leaves as fast as its vapour pressure in the model allows at 550 to 650 °C in rev-vdW-DF2; 550 to 650 °C in optB88-vdW; 425 to 475 °C in RPBE. That rate is an upper bound, and the pressure can be several powers of ten off, so any etching, onset or end of growth there is unsure. In rev-vdW-DF2 WO2Cl2's dose is over 10,000 times its vapour pressure at 50 °C, so it would probably just condense there. The model doesn't let it, so any growth there may be false. At 400 °C in r²SCAN+rVV10 the cycles don't settle, but swing, and their mean is given. Such swings need the model's uniform layer, and may not be real. Near or below the simulated amounts of O* and Si*, DFT's layers rebuild the face or react, so their saturation is unsure, and a real face may go on reacting.", "rev-vdW-DF2": 923.0}, {"member": "WOCl4", "note": "None up to 923 K in rev-vdW-DF2, r²SCAN+rVV10 and optB88-vdW. The cycles already deposit from 848 K in optB88-vdW (solid SiO2), and only the favouring of that solid keeps this from counting. How much of it would form wasn't calculated. SiO or WOCl3 leaves as fast as its vapour pressure in the model allows at 550 to 600 °C in rev-vdW-DF2; 150 and 550 to 650 °C in optB88-vdW; 425 to 450 °C in RPBE. That rate is an upper bound, and the pressure can be several powers of ten off, so any etching, onset or end of growth there is unsure. Near or below the simulated amounts of O* and Si*, DFT's layers rebuild the face or react, so their saturation is unsure, and a real face may go on reacting.", "RPBE": 923.0}, {"member": "WOF4", "note": "None up to 923 K in r²SCAN+rVV10 and RPBE. The cycles already deposit from 848 K in rev-vdW-DF2 (solid SiO2) and 848 K in optB88-vdW (solid SiO2), and only the favouring of that solid keeps this from counting. How much of it would form wasn't calculated. SiO leaves as fast as its vapour pressure in the model allows at 550 to 600 °C in rev-vdW-DF2; 550 to 650 °C in optB88-vdW. That rate is an upper bound, and the pressure can be several powers of ten off, so any etching, onset or end of growth there is unsure. Near or below the simulated amounts of F*, O* and Si*, DFT's layers rebuild the face or react, so their saturation is unsure, and a real face may go on reacting.", "rev-vdW-DF2": 873.0, "optB88-vdW": 923.0}], "agreement": {"margin": 25.0, "all methods but RPBE": {"on_each_member's_sign": {"agree": 6, "disagree": 0}, "on_each_pair's_order": {"agree": 9, "disagree": 0, "too_close_to_tell": 6}}, "all methods": {"on_each_member's_sign": {"agree": 6, "disagree": 0}, "on_each_pair's_order": {"agree": 9, "disagree": 0, "too_close_to_tell": 6}}, "optB88-vdW against rev-vdW-DF2": {"on_each_member's_sign": {"agree": 6, "disagree": 0}, "on_each_pair's_order": {"agree": 9, "disagree": 0, "too_close_to_tell": 6}, "mean_difference": 8.33, "mean_absolute_difference_as_percent_of_the_mean_size": 3.6, "mean_absolute_difference_in_changes_between_members_as_percent_of_their_mean_size": 24.2}, "r²SCAN+rVV10 against rev-vdW-DF2": {"on_each_member's_sign": {"agree": 4, "disagree": 0}, "on_each_pair's_order": {"agree": 1, "disagree": 0, "too_close_to_tell": 5}, "mean_difference": 68.8, "mean_absolute_difference_as_percent_of_the_mean_size": 11.5, "mean_absolute_difference_in_changes_between_members_as_percent_of_their_mean_size": null}, "RPBE against rev-vdW-DF2": {"on_each_member's_sign": {"agree": 2, "disagree": 0}, "on_each_pair's_order": {"agree": 0, "disagree": 0, "too_close_to_tell": 1}, "mean_difference": 325.0, "mean_absolute_difference_as_percent_of_the_mean_size": 54.3, "mean_absolute_difference_in_changes_between_members_as_percent_of_their_mean_size": null}}}, {"quantity": "the lowest temperature at which the precursor by itself goes on depositing its metal, or a carbide, nitride, oxide or phosphide of it, in K", "methods_and_checks": ["Our own mean-field simulations of thermal ALD on one face of the film, every 25 °C from 50 to 650 °C, with rate constants from plane-wave DFT: rev-vdW-DF2's structures and vibrations, and each functional's single points. Doses are 10 Pa of the precursor for 2 s and 100 Pa of each co-reactant for 10 s. optB88-vdW is close kin to rev-vdW-DF2, and RPBE has no dispersion, which can give a molecule a false barrier to landing. The model has only the film's own surface and buries free carbon only where a quantity says so, so it can miss the decomposition that ends a real window. It assumes that by-products never return, so that an uphill cycle can run, that a dose of Si or B limits itself, and that just one layer of a compound film can react in a cycle, and mixes freely. It also assumes that H and a co-reactant's own species don't crowd the precursor's, though in DFT's layers they do. Many windows rest on that, so a note gives rev-vdW-DF2's value with shared crowding where it differs. Each cycle has its own list of steps, whose choice can change a carbon-bearing precursor's growth hundreds of times, and decide whether there is any. A full layer can jam, since a step's products need their whole size in it, which can give a false lack of growth. Growth can be very sensitive to those sizes: making one residue 7% smaller cut one cycle's a hundredfold, and giving fragments that differ only in H their own sizes, in place of one, moved some onsets by over 200 K, in several functionals alike. Growth counts as the film's where it's near its composition, the precursor doesn't go on depositing with its residues, and no one foreign solid stays favoured, with over one atom a nm² of its foreign elements on the face, through all the doses (in unlimited growth, the precursor's) of the last cycle, or of most of the last ones where they swing. One usually is after some dose, so a real film may be impure. Growth doesn't count as self-limited where a longer dose of the precursor, or of a co-reactant with Al or Zn, was found to raise the deposit steeply, to several layers. All four functionals put every checked deposition from a halide, a carbonyl or RuO4 too far uphill, by about half of its enthalpy's mean size, so a lack of growth, or etching, may be false even where they agree. This model missed our pass mark against published processes (70% of each outcome right, and temperatures within 50 K, better than guessing their median and 75% in order). So did an earlier version, whose cases guided its changes. It ran at its own doses, on flat faces, and is fitted to no case, but wasn't built blind to any. Growth counted, self-limited or not, at any temperature that the paper tried, unless one foreign solid stayed favoured. The figures are rev-vdW-DF2's. Its new cases are too few for a pass. Of 6 processes that grew the metal, it grew it in 3, but all of those are just old cases with one more dose. In 6 that grew an oxide or a nitride, it grew no metal, but nothing else either. For 7 precursors, its temperatures of decomposition were a mean 219 K from the published ones (42% of the absolute temperature; +162 K with its sign), or 120 K (23%; +40 K) if their carbon can become graphite, against 85 K for guessing their median. Many of the published ones are only upper bounds, and one is disputed. On the old cases, which are no test of the changes, it grew the metal in 19 of the 24 that did (RPBE in 4, and rev-vdW-DF2 in 2 if every adsorbate crowds every other), and wrongly in 3 of the 11 that didn't. It was off by 78 K (16%; +58 K) in 18 lowest reported temperatures of growth, against 47 K for guessing, and by 267 K (50%; +255 K) in 8 of decomposition, or 126 K (24%; +37 K) with graphite, against 86 K. Temperatures outside 50 to 650 °C count as those ends, and without graphite 9 of the 15 precursors didn't decompose below 650 °C. Most of the processes that grew the metal burn the ligands of Ru, Rh or Ir, and none confirms the model's growth from a chloride, or of a silicide or an aluminide. The model also missed our pass mark on published processes for Co, Cu, Ni, Pt, W and four nitrides, with no silicide or aluminide among them. They were listed beforehand, but the model was then changed after runs on closely related cycles, and a few weren't calculated. In rev-vdW-DF2 it grew the metal in 13 of 15 that did (7 if every adsorbate crowds every other, and 4 in RPBE), though two of those were only a Cu precursor's own decomposition. The count stayed at 13 until more of nitrogen's steps were added, which made it 14, but that came after these results had been seen, so the gain is no test. It grew the metal in just 2 of 12 more that had been set aside as poorer tests. It grew a conducting nitride in 2 of 10 that did, and only from 450 °C. Of 28 that gave an oxide, another nitride or nothing, it wrongly grew the conductor in 11 (4 with that crowding), and nothing in 14. With O₂ or O₃ as the only co-reactant, all 12 processes of Co, Cu, Ni and W really gave oxides, but it gave the metal in 7. It was off by a mean 122 K (23% of the absolute temperature; +89 K with its sign) in 11 lowest reported temperatures of growth, most of all on the nitrides, against 79 K for guessing their median. In 11 temperatures of decomposition, many only bounds and none on Cu or Ni, it was off by 264 K (51%; +264 K), or 135 K (26%; +84 K) with graphite, against 66 K. Those figures count as 650 °C the 2 that didn't grow below that, and the 7 that didn't decompose (1 with graphite)."], "members": [{"member": "W((CH3)3CN)2(N(CH3)2)2", "note": "No temperature can be given in RPBE. Any metal from the precursor by itself grows at this compound face's rates, though it would soon cover the face, so such growth may be false. The precursor's carbon has no sink in the model's main runs, so any that stays shuts the face, and limits the growth by assumption. A lack of deposition by the precursor alone, or a window's upper end, is therefore no sign that it's stable. In the other limit, if its carbon can also become graphite with no barrier, which may be too easy, the precursor alone first goes on depositing at 600 °C in rev-vdW-DF2. Only bare C atoms and chains become graphite, so any other fragments can jam the face, and delay that by over 100 K. Near or below the simulated amounts of N*, DFT's layers rebuild the face or react, so their saturation is unsure, and a real face may go on reacting.", "rev-vdW-DF2": 873.0, "r²SCAN+rVV10": 873.0, "optB88-vdW": 873.0}, {"member": "W(C6H6)2", "note": "No temperature can be given in rev-vdW-DF2, r²SCAN+rVV10, optB88-vdW and RPBE. The precursor's carbon has no sink in the model's main runs, so any that stays shuts the face, and limits the growth by assumption. A lack of deposition by the precursor alone, or a window's upper end, is therefore no sign that it's stable. In the other limit, if its carbon can also become graphite with no barrier, which may be too easy, the precursor alone first goes on depositing at 650 °C in rev-vdW-DF2. Only bare C atoms and chains become graphite, so any other fragments can jam the face, and delay that by over 100 K."}, {"member": "W(CH3)6", "note": "No temperature can be given in RPBE. With shared crowding, 573 K. Any metal from the precursor by itself grows at this compound face's rates, though it would soon cover the face, so such growth may be false. The precursor's carbon has no sink in the model's main runs, so any that stays shuts the face, and limits the growth by assumption. A lack of deposition by the precursor alone, or a window's upper end, is therefore no sign that it's stable. In the other limit, if its carbon can also become graphite with no barrier, which may be too easy, the precursor alone first goes on depositing at 275 °C in rev-vdW-DF2. Only bare C atoms and chains become graphite, so any other fragments can jam the face, and delay that by over 100 K. Near or below the simulated amounts of CHC*, DFT's layers rebuild the face or react, so their saturation is unsure, and a real face may go on reacting.", "rev-vdW-DF2": 548.0, "r²SCAN+rVV10": 523.0, "optB88-vdW": 573.0}, {"member": "W(CO)6", "note": "No temperature can be given in RPBE. Any metal from the precursor by itself grows at this compound face's rates, though it would soon cover the face, so such growth may be false. The precursor's carbon has no sink in the model's main runs, so any that stays shuts the face, and limits the growth by assumption. A lack of deposition by the precursor alone, or a window's upper end, is therefore no sign that it's stable. In the other limit, if its carbon can also become graphite with no barrier, which may be too easy, the precursor alone first goes on depositing at 250 °C in rev-vdW-DF2. Only bare C atoms and chains become graphite, so any other fragments can jam the face, and delay that by over 100 K.", "rev-vdW-DF2": 523.0, "r²SCAN+rVV10": 573.0, "optB88-vdW": 523.0}, {"member": "WBr5", "note": "None up to 923 K in r²SCAN+rVV10 and optB88-vdW. Any metal from the precursor by itself grows at this compound face's rates, though it would soon cover the face, so such growth may be false. WBr4 (which is assumed to be as volatile as WCl4) leaves as fast as its vapour pressure in the model allows at 150 °C in rev-vdW-DF2; 200 °C in optB88-vdW. That rate is an upper bound, and the pressure can be several powers of ten off, so any etching, onset or end of growth there is unsure. Near or below the simulated amounts of Br*, DFT's layers rebuild the face or react, so their saturation is unsure, and a real face may go on reacting.", "rev-vdW-DF2": 923.0, "RPBE": 623.0}, {"member": "WCl5", "note": "None up to 923 K in rev-vdW-DF2, r²SCAN+rVV10, optB88-vdW and RPBE. WCl4 leaves as fast as its vapour pressure in the model allows at 125 °C in rev-vdW-DF2; 75 °C in r²SCAN+rVV10. That rate is an upper bound, and the pressure can be several powers of ten off, so any etching, onset or end of growth there is unsure. Near or below the simulated amounts of Cl*, DFT's layers rebuild the face or react, so their saturation is unsure, and a real face may go on reacting."}, {"member": "WCl6", "note": "None up to 923 K in rev-vdW-DF2, r²SCAN+rVV10, optB88-vdW and RPBE. Near or below the simulated amounts of Cl*, DFT's layers rebuild the face or react, so their saturation is unsure, and a real face may go on reacting."}, {"member": "WF6", "note": "None up to 923 K in rev-vdW-DF2, r²SCAN+rVV10, optB88-vdW and RPBE. Near or below the simulated amounts of F*, DFT's layers rebuild the face or react, so their saturation is unsure, and a real face may go on reacting."}, {"member": "WO2Cl2", "note": "None up to 923 K in rev-vdW-DF2, r²SCAN+rVV10, optB88-vdW and RPBE. SiO leaves as fast as its vapour pressure in the model allows at 550 °C in rev-vdW-DF2; 425 °C in RPBE. That rate is an upper bound, and the pressure can be several powers of ten off, so any etching, onset or end of growth there is unsure. In rev-vdW-DF2 WO2Cl2's dose is over 10,000 times its vapour pressure at 50 °C, so it would probably just condense there. The model doesn't let it, so any growth there may be false. Near or below the simulated amounts of O*, DFT's layers rebuild the face or react, so their saturation is unsure, and a real face may go on reacting."}, {"member": "WOCl4", "note": "None up to 923 K in rev-vdW-DF2, r²SCAN+rVV10, optB88-vdW and RPBE. WOCl3 leaves as fast as its vapour pressure in the model allows at 150 °C in optB88-vdW. That rate is an upper bound, and the pressure can be several powers of ten off, so any etching, onset or end of growth there is unsure. Near or below the simulated amounts of O*, DFT's layers rebuild the face or react, so their saturation is unsure, and a real face may go on reacting."}, {"member": "WOF4", "note": "None up to 923 K in rev-vdW-DF2, r²SCAN+rVV10, optB88-vdW and RPBE. Near or below the simulated amounts of F* and O*, DFT's layers rebuild the face or react, so their saturation is unsure, and a real face may go on reacting."}], "agreement": {"margin": 25.0, "all methods but RPBE": {"on_each_member's_sign": {"agree": 3, "disagree": 0}, "on_each_pair's_order": {"agree": 2, "disagree": 1}}, "all methods": {"on_each_member's_sign": {"agree": 4, "disagree": 0}, "on_each_pair's_order": {"agree": 2, "disagree": 1}}, "r²SCAN+rVV10 against rev-vdW-DF2": {"on_each_member's_sign": {"agree": 3, "disagree": 0}, "on_each_pair's_order": {"agree": 2, "disagree": 0, "too_close_to_tell": 1}, "mean_difference": 8.33, "mean_absolute_difference_as_percent_of_the_mean_size": 3.9, "mean_absolute_difference_in_changes_between_members_as_percent_of_their_mean_size": 21.4}, "optB88-vdW against rev-vdW-DF2": {"on_each_member's_sign": {"agree": 3, "disagree": 0}, "on_each_pair's_order": {"agree": 2, "disagree": 0, "too_close_to_tell": 1}, "mean_difference": 8.33, "mean_absolute_difference_as_percent_of_the_mean_size": 1.3, "mean_absolute_difference_in_changes_between_members_as_percent_of_their_mean_size": 7.1}}}, {"quantity": "the lowest temperature at which one dose of the precursor by itself leaves a C atom a nm² in broken ligands, in K", "methods_and_checks": ["Our own mean-field simulations of thermal ALD on one face of the film, every 25 °C from 50 to 650 °C, with rate constants from plane-wave DFT: rev-vdW-DF2's structures and vibrations, and each functional's single points. Doses are 10 Pa of the precursor for 2 s and 100 Pa of each co-reactant for 10 s. optB88-vdW is close kin to rev-vdW-DF2, and RPBE has no dispersion, which can give a molecule a false barrier to landing. The model has only the film's own surface and buries free carbon only where a quantity says so, so it can miss the decomposition that ends a real window. It assumes that by-products never return, so that an uphill cycle can run, that a dose of Si or B limits itself, and that just one layer of a compound film can react in a cycle, and mixes freely. It also assumes that H and a co-reactant's own species don't crowd the precursor's, though in DFT's layers they do. Many windows rest on that, so a note gives rev-vdW-DF2's value with shared crowding where it differs. Each cycle has its own list of steps, whose choice can change a carbon-bearing precursor's growth hundreds of times, and decide whether there is any. A full layer can jam, since a step's products need their whole size in it, which can give a false lack of growth. Growth can be very sensitive to those sizes: making one residue 7% smaller cut one cycle's a hundredfold, and giving fragments that differ only in H their own sizes, in place of one, moved some onsets by over 200 K, in several functionals alike. Growth counts as the film's where it's near its composition, the precursor doesn't go on depositing with its residues, and no one foreign solid stays favoured, with over one atom a nm² of its foreign elements on the face, through all the doses (in unlimited growth, the precursor's) of the last cycle, or of most of the last ones where they swing. One usually is after some dose, so a real film may be impure. Growth doesn't count as self-limited where a longer dose of the precursor, or of a co-reactant with Al or Zn, was found to raise the deposit steeply, to several layers. All four functionals put every checked deposition from a halide, a carbonyl or RuO4 too far uphill, by about half of its enthalpy's mean size, so a lack of growth, or etching, may be false even where they agree. This model missed our pass mark against published processes (70% of each outcome right, and temperatures within 50 K, better than guessing their median and 75% in order). So did an earlier version, whose cases guided its changes. It ran at its own doses, on flat faces, and is fitted to no case, but wasn't built blind to any. Growth counted, self-limited or not, at any temperature that the paper tried, unless one foreign solid stayed favoured. The figures are rev-vdW-DF2's. Its new cases are too few for a pass. Of 6 processes that grew the metal, it grew it in 3, but all of those are just old cases with one more dose. In 6 that grew an oxide or a nitride, it grew no metal, but nothing else either. For 7 precursors, its temperatures of decomposition were a mean 219 K from the published ones (42% of the absolute temperature; +162 K with its sign), or 120 K (23%; +40 K) if their carbon can become graphite, against 85 K for guessing their median. Many of the published ones are only upper bounds, and one is disputed. On the old cases, which are no test of the changes, it grew the metal in 19 of the 24 that did (RPBE in 4, and rev-vdW-DF2 in 2 if every adsorbate crowds every other), and wrongly in 3 of the 11 that didn't. It was off by 78 K (16%; +58 K) in 18 lowest reported temperatures of growth, against 47 K for guessing, and by 267 K (50%; +255 K) in 8 of decomposition, or 126 K (24%; +37 K) with graphite, against 86 K. Temperatures outside 50 to 650 °C count as those ends, and without graphite 9 of the 15 precursors didn't decompose below 650 °C. Most of the processes that grew the metal burn the ligands of Ru, Rh or Ir, and none confirms the model's growth from a chloride, or of a silicide or an aluminide. The model also missed our pass mark on published processes for Co, Cu, Ni, Pt, W and four nitrides, with no silicide or aluminide among them. They were listed beforehand, but the model was then changed after runs on closely related cycles, and a few weren't calculated. In rev-vdW-DF2 it grew the metal in 13 of 15 that did (7 if every adsorbate crowds every other, and 4 in RPBE), though two of those were only a Cu precursor's own decomposition. The count stayed at 13 until more of nitrogen's steps were added, which made it 14, but that came after these results had been seen, so the gain is no test. It grew the metal in just 2 of 12 more that had been set aside as poorer tests. It grew a conducting nitride in 2 of 10 that did, and only from 450 °C. Of 28 that gave an oxide, another nitride or nothing, it wrongly grew the conductor in 11 (4 with that crowding), and nothing in 14. With O₂ or O₃ as the only co-reactant, all 12 processes of Co, Cu, Ni and W really gave oxides, but it gave the metal in 7. It was off by a mean 122 K (23% of the absolute temperature; +89 K with its sign) in 11 lowest reported temperatures of growth, most of all on the nitrides, against 79 K for guessing their median. In 11 temperatures of decomposition, many only bounds and none on Cu or Ni, it was off by 264 K (51%; +264 K), or 135 K (26%; +84 K) with graphite, against 66 K. Those figures count as 650 °C the 2 that didn't grow below that, and the 7 that didn't decompose (1 with graphite)."], "members": [{"member": "W((CH3)3CN)2(N(CH3)2)2", "note": "None up to 923 K in RPBE. Perhaps lower in optB88-vdW. With shared crowding, 473 K. Any metal from the precursor by itself grows at this compound face's rates, though it would soon cover the face, so such growth may be false. The precursor's carbon has no sink in the model's main runs, so any that stays shuts the face, and limits the growth by assumption. A lack of deposition by the precursor alone, or a window's upper end, is therefore no sign that it's stable. In the other limit, if its carbon can also become graphite with no barrier, which may be too easy, the precursor alone first goes on depositing at 600 °C in rev-vdW-DF2. Only bare C atoms and chains become graphite, so any other fragments can jam the face, and delay that by over 100 K. Near or below the simulated amounts of N*, DFT's layers rebuild the face or react, so their saturation is unsure, and a real face may go on reacting.", "rev-vdW-DF2": 498.0, "r²SCAN+rVV10": 423.0, "optB88-vdW": 323.0}, {"member": "W(C6H6)2", "note": "None up to 923 K in RPBE. Perhaps lower in rev-vdW-DF2, r²SCAN+rVV10 and optB88-vdW. The precursor's carbon has no sink in the model's main runs, so any that stays shuts the face, and limits the growth by assumption. A lack of deposition by the precursor alone, or a window's upper end, is therefore no sign that it's stable. In the other limit, if its carbon can also become graphite with no barrier, which may be too easy, the precursor alone first goes on depositing at 650 °C in rev-vdW-DF2. Only bare C atoms and chains become graphite, so any other fragments can jam the face, and delay that by over 100 K.", "rev-vdW-DF2": 323.0, "r²SCAN+rVV10": 323.0, "optB88-vdW": 323.0}, {"member": "W(CH3)6", "note": "None up to 923 K in RPBE. With shared crowding, 673 K. Any metal from the precursor by itself grows at this compound face's rates, though it would soon cover the face, so such growth may be false. The precursor's carbon has no sink in the model's main runs, so any that stays shuts the face, and limits the growth by assumption. A lack of deposition by the precursor alone, or a window's upper end, is therefore no sign that it's stable. In the other limit, if its carbon can also become graphite with no barrier, which may be too easy, the precursor alone first goes on depositing at 275 °C in rev-vdW-DF2. Only bare C atoms and chains become graphite, so any other fragments can jam the face, and delay that by over 100 K. Near or below the simulated amounts of CHC*, DFT's layers rebuild the face or react, so their saturation is unsure, and a real face may go on reacting.", "rev-vdW-DF2": 473.0, "r²SCAN+rVV10": 473.0, "optB88-vdW": 498.0}, {"member": "W(CO)6", "note": "None up to 923 K in rev-vdW-DF2, r²SCAN+rVV10, optB88-vdW and RPBE. Any metal from the precursor by itself grows at this compound face's rates, though it would soon cover the face, so such growth may be false. The precursor's carbon has no sink in the model's main runs, so any that stays shuts the face, and limits the growth by assumption. A lack of deposition by the precursor alone, or a window's upper end, is therefore no sign that it's stable. In the other limit, if its carbon can also become graphite with no barrier, which may be too easy, the precursor alone first goes on depositing at 250 °C in rev-vdW-DF2. Only bare C atoms and chains become graphite, so any other fragments can jam the face, and delay that by over 100 K."}], "agreement": {"margin": 25.0, "all methods": {"on_each_member's_sign": {"agree": 3, "disagree": 0}, "on_each_pair's_order": {"agree": 1, "disagree": 0, "too_close_to_tell": 2}}, "r²SCAN+rVV10 against rev-vdW-DF2": {"on_each_member's_sign": {"agree": 3, "disagree": 0}, "on_each_pair's_order": {"agree": 2, "disagree": 0, "too_close_to_tell": 1}, "mean_difference": -25.0, "mean_absolute_difference_as_percent_of_the_mean_size": 5.8, "mean_absolute_difference_in_changes_between_members_as_percent_of_their_mean_size": 42.9}, "optB88-vdW against rev-vdW-DF2": {"on_each_member's_sign": {"agree": 3, "disagree": 0}, "on_each_pair's_order": {"agree": 1, "disagree": 0, "too_close_to_tell": 2}, "mean_difference": -50.0, "mean_absolute_difference_as_percent_of_the_mean_size": 15.5, "mean_absolute_difference_in_changes_between_members_as_percent_of_their_mean_size": 114.3}}}, {"quantity": "the lowest temperature at which the precursor by itself goes on depositing if its carbon can also become graphite with no barrier, in K", "methods_and_checks": ["Our own mean-field simulations of thermal ALD on one face of the film, every 25 °C from 50 to 650 °C, with rate constants from plane-wave DFT: rev-vdW-DF2's structures and vibrations, and each functional's single points. Doses are 10 Pa of the precursor for 2 s and 100 Pa of each co-reactant for 10 s. optB88-vdW is close kin to rev-vdW-DF2, and RPBE has no dispersion, which can give a molecule a false barrier to landing. The model has only the film's own surface and buries free carbon only where a quantity says so, so it can miss the decomposition that ends a real window. It assumes that by-products never return, so that an uphill cycle can run, that a dose of Si or B limits itself, and that just one layer of a compound film can react in a cycle, and mixes freely. It also assumes that H and a co-reactant's own species don't crowd the precursor's, though in DFT's layers they do. Many windows rest on that, so a note gives rev-vdW-DF2's value with shared crowding where it differs. Each cycle has its own list of steps, whose choice can change a carbon-bearing precursor's growth hundreds of times, and decide whether there is any. A full layer can jam, since a step's products need their whole size in it, which can give a false lack of growth. Growth can be very sensitive to those sizes: making one residue 7% smaller cut one cycle's a hundredfold, and giving fragments that differ only in H their own sizes, in place of one, moved some onsets by over 200 K, in several functionals alike. Growth counts as the film's where it's near its composition, the precursor doesn't go on depositing with its residues, and no one foreign solid stays favoured, with over one atom a nm² of its foreign elements on the face, through all the doses (in unlimited growth, the precursor's) of the last cycle, or of most of the last ones where they swing. One usually is after some dose, so a real film may be impure. Growth doesn't count as self-limited where a longer dose of the precursor, or of a co-reactant with Al or Zn, was found to raise the deposit steeply, to several layers. All four functionals put every checked deposition from a halide, a carbonyl or RuO4 too far uphill, by about half of its enthalpy's mean size, so a lack of growth, or etching, may be false even where they agree. This model missed our pass mark against published processes (70% of each outcome right, and temperatures within 50 K, better than guessing their median and 75% in order). So did an earlier version, whose cases guided its changes. It ran at its own doses, on flat faces, and is fitted to no case, but wasn't built blind to any. Growth counted, self-limited or not, at any temperature that the paper tried, unless one foreign solid stayed favoured. The figures are rev-vdW-DF2's. Its new cases are too few for a pass. Of 6 processes that grew the metal, it grew it in 3, but all of those are just old cases with one more dose. In 6 that grew an oxide or a nitride, it grew no metal, but nothing else either. For 7 precursors, its temperatures of decomposition were a mean 219 K from the published ones (42% of the absolute temperature; +162 K with its sign), or 120 K (23%; +40 K) if their carbon can become graphite, against 85 K for guessing their median. Many of the published ones are only upper bounds, and one is disputed. On the old cases, which are no test of the changes, it grew the metal in 19 of the 24 that did (RPBE in 4, and rev-vdW-DF2 in 2 if every adsorbate crowds every other), and wrongly in 3 of the 11 that didn't. It was off by 78 K (16%; +58 K) in 18 lowest reported temperatures of growth, against 47 K for guessing, and by 267 K (50%; +255 K) in 8 of decomposition, or 126 K (24%; +37 K) with graphite, against 86 K. Temperatures outside 50 to 650 °C count as those ends, and without graphite 9 of the 15 precursors didn't decompose below 650 °C. Most of the processes that grew the metal burn the ligands of Ru, Rh or Ir, and none confirms the model's growth from a chloride, or of a silicide or an aluminide. The model also missed our pass mark on published processes for Co, Cu, Ni, Pt, W and four nitrides, with no silicide or aluminide among them. They were listed beforehand, but the model was then changed after runs on closely related cycles, and a few weren't calculated. In rev-vdW-DF2 it grew the metal in 13 of 15 that did (7 if every adsorbate crowds every other, and 4 in RPBE), though two of those were only a Cu precursor's own decomposition. The count stayed at 13 until more of nitrogen's steps were added, which made it 14, but that came after these results had been seen, so the gain is no test. It grew the metal in just 2 of 12 more that had been set aside as poorer tests. It grew a conducting nitride in 2 of 10 that did, and only from 450 °C. Of 28 that gave an oxide, another nitride or nothing, it wrongly grew the conductor in 11 (4 with that crowding), and nothing in 14. With O₂ or O₃ as the only co-reactant, all 12 processes of Co, Cu, Ni and W really gave oxides, but it gave the metal in 7. It was off by a mean 122 K (23% of the absolute temperature; +89 K with its sign) in 11 lowest reported temperatures of growth, most of all on the nitrides, against 79 K for guessing their median. In 11 temperatures of decomposition, many only bounds and none on Cu or Ni, it was off by 264 K (51%; +264 K), or 135 K (26%; +84 K) with graphite, against 66 K. Those figures count as 650 °C the 2 that didn't grow below that, and the 7 that didn't decompose (1 with graphite)."], "members": [{"member": "W((CH3)3CN)2(N(CH3)2)2", "note": "No temperature can be given in RPBE. Any metal from the precursor by itself grows at this compound face's rates, though it would soon cover the face, so such growth may be false. The precursor's carbon has no sink in the model's main runs, so any that stays shuts the face, and limits the growth by assumption. A lack of deposition by the precursor alone, or a window's upper end, is therefore no sign that it's stable. In the other limit, if its carbon can also become graphite with no barrier, which may be too easy, the precursor alone first goes on depositing at 600 °C in rev-vdW-DF2. Only bare C atoms and chains become graphite, so any other fragments can jam the face, and delay that by over 100 K. Near or below the simulated amounts of N*, DFT's layers rebuild the face or react, so their saturation is unsure, and a real face may go on reacting.", "rev-vdW-DF2": 873.0, "r²SCAN+rVV10": 873.0, "optB88-vdW": 873.0}, {"member": "W(C6H6)2", "note": "No temperature can be given in r²SCAN+rVV10, optB88-vdW and RPBE. The precursor's carbon has no sink in the model's main runs, so any that stays shuts the face, and limits the growth by assumption. A lack of deposition by the precursor alone, or a window's upper end, is therefore no sign that it's stable. In the other limit, if its carbon can also become graphite with no barrier, which may be too easy, the precursor alone first goes on depositing at 650 °C in rev-vdW-DF2. Only bare C atoms and chains become graphite, so any other fragments can jam the face, and delay that by over 100 K.", "rev-vdW-DF2": 923.0}, {"member": "W(CH3)6", "note": "No temperature can be given in RPBE. With shared crowding, 573 K. Any metal from the precursor by itself grows at this compound face's rates, though it would soon cover the face, so such growth may be false. The precursor's carbon has no sink in the model's main runs, so any that stays shuts the face, and limits the growth by assumption. A lack of deposition by the precursor alone, or a window's upper end, is therefore no sign that it's stable. In the other limit, if its carbon can also become graphite with no barrier, which may be too easy, the precursor alone first goes on depositing at 275 °C in rev-vdW-DF2. Only bare C atoms and chains become graphite, so any other fragments can jam the face, and delay that by over 100 K. Near or below the simulated amounts of CHC*, DFT's layers rebuild the face or react, so their saturation is unsure, and a real face may go on reacting.", "rev-vdW-DF2": 548.0, "r²SCAN+rVV10": 523.0, "optB88-vdW": 573.0}, {"member": "W(CO)6", "note": "No temperature can be given in RPBE. Any metal from the precursor by itself grows at this compound face's rates, though it would soon cover the face, so such growth may be false. The precursor's carbon has no sink in the model's main runs, so any that stays shuts the face, and limits the growth by assumption. A lack of deposition by the precursor alone, or a window's upper end, is therefore no sign that it's stable. In the other limit, if its carbon can also become graphite with no barrier, which may be too easy, the precursor alone first goes on depositing at 250 °C in rev-vdW-DF2. Only bare C atoms and chains become graphite, so any other fragments can jam the face, and delay that by over 100 K.", "rev-vdW-DF2": 523.0, "r²SCAN+rVV10": 573.0, "optB88-vdW": 523.0}], "agreement": {"margin": 25.0, "all methods": {"on_each_member's_sign": {"agree": 3, "disagree": 0}, "on_each_pair's_order": {"agree": 2, "disagree": 1}}, "r²SCAN+rVV10 against rev-vdW-DF2": {"on_each_member's_sign": {"agree": 3, "disagree": 0}, "on_each_pair's_order": {"agree": 2, "disagree": 0, "too_close_to_tell": 1}, "mean_difference": 8.33, "mean_absolute_difference_as_percent_of_the_mean_size": 3.9, "mean_absolute_difference_in_changes_between_members_as_percent_of_their_mean_size": 21.4}, "optB88-vdW against rev-vdW-DF2": {"on_each_member's_sign": {"agree": 3, "disagree": 0}, "on_each_pair's_order": {"agree": 2, "disagree": 0, "too_close_to_tell": 1}, "mean_difference": 8.33, "mean_absolute_difference_as_percent_of_the_mean_size": 1.3, "mean_absolute_difference_in_changes_between_members_as_percent_of_their_mean_size": 7.1}}}, {"quantity": "the width of the film's window of self-limited growth up to 400 °C, in K (25 for each temperature in it)", "methods_and_checks": ["Our own mean-field simulations of thermal ALD on one face of the film, every 25 °C from 50 to 650 °C, with rate constants from plane-wave DFT: rev-vdW-DF2's structures and vibrations, and each functional's single points. Doses are 10 Pa of the precursor for 2 s and 100 Pa of each co-reactant for 10 s. optB88-vdW is close kin to rev-vdW-DF2, and RPBE has no dispersion, which can give a molecule a false barrier to landing. The model has only the film's own surface and buries free carbon only where a quantity says so, so it can miss the decomposition that ends a real window. It assumes that by-products never return, so that an uphill cycle can run, that a dose of Si or B limits itself, and that just one layer of a compound film can react in a cycle, and mixes freely. It also assumes that H and a co-reactant's own species don't crowd the precursor's, though in DFT's layers they do. Many windows rest on that, so a note gives rev-vdW-DF2's value with shared crowding where it differs. Each cycle has its own list of steps, whose choice can change a carbon-bearing precursor's growth hundreds of times, and decide whether there is any. A full layer can jam, since a step's products need their whole size in it, which can give a false lack of growth. Growth can be very sensitive to those sizes: making one residue 7% smaller cut one cycle's a hundredfold, and giving fragments that differ only in H their own sizes, in place of one, moved some onsets by over 200 K, in several functionals alike. Growth counts as the film's where it's near its composition, the precursor doesn't go on depositing with its residues, and no one foreign solid stays favoured, with over one atom a nm² of its foreign elements on the face, through all the doses (in unlimited growth, the precursor's) of the last cycle, or of most of the last ones where they swing. One usually is after some dose, so a real film may be impure. Growth doesn't count as self-limited where a longer dose of the precursor, or of a co-reactant with Al or Zn, was found to raise the deposit steeply, to several layers. All four functionals put every checked deposition from a halide, a carbonyl or RuO4 too far uphill, by about half of its enthalpy's mean size, so a lack of growth, or etching, may be false even where they agree. This model missed our pass mark against published processes (70% of each outcome right, and temperatures within 50 K, better than guessing their median and 75% in order). So did an earlier version, whose cases guided its changes. It ran at its own doses, on flat faces, and is fitted to no case, but wasn't built blind to any. Growth counted, self-limited or not, at any temperature that the paper tried, unless one foreign solid stayed favoured. The figures are rev-vdW-DF2's. Its new cases are too few for a pass. Of 6 processes that grew the metal, it grew it in 3, but all of those are just old cases with one more dose. In 6 that grew an oxide or a nitride, it grew no metal, but nothing else either. For 7 precursors, its temperatures of decomposition were a mean 219 K from the published ones (42% of the absolute temperature; +162 K with its sign), or 120 K (23%; +40 K) if their carbon can become graphite, against 85 K for guessing their median. Many of the published ones are only upper bounds, and one is disputed. On the old cases, which are no test of the changes, it grew the metal in 19 of the 24 that did (RPBE in 4, and rev-vdW-DF2 in 2 if every adsorbate crowds every other), and wrongly in 3 of the 11 that didn't. It was off by 78 K (16%; +58 K) in 18 lowest reported temperatures of growth, against 47 K for guessing, and by 267 K (50%; +255 K) in 8 of decomposition, or 126 K (24%; +37 K) with graphite, against 86 K. Temperatures outside 50 to 650 °C count as those ends, and without graphite 9 of the 15 precursors didn't decompose below 650 °C. Most of the processes that grew the metal burn the ligands of Ru, Rh or Ir, and none confirms the model's growth from a chloride, or of a silicide or an aluminide. The model also missed our pass mark on published processes for Co, Cu, Ni, Pt, W and four nitrides, with no silicide or aluminide among them. They were listed beforehand, but the model was then changed after runs on closely related cycles, and a few weren't calculated. In rev-vdW-DF2 it grew the metal in 13 of 15 that did (7 if every adsorbate crowds every other, and 4 in RPBE), though two of those were only a Cu precursor's own decomposition. The count stayed at 13 until more of nitrogen's steps were added, which made it 14, but that came after these results had been seen, so the gain is no test. It grew the metal in just 2 of 12 more that had been set aside as poorer tests. It grew a conducting nitride in 2 of 10 that did, and only from 450 °C. Of 28 that gave an oxide, another nitride or nothing, it wrongly grew the conductor in 11 (4 with that crowding), and nothing in 14. With O₂ or O₃ as the only co-reactant, all 12 processes of Co, Cu, Ni and W really gave oxides, but it gave the metal in 7. It was off by a mean 122 K (23% of the absolute temperature; +89 K with its sign) in 11 lowest reported temperatures of growth, most of all on the nitrides, against 79 K for guessing their median. In 11 temperatures of decomposition, many only bounds and none on Cu or Ni, it was off by 264 K (51%; +264 K), or 135 K (26%; +84 K) with graphite, against 66 K. Those figures count as 650 °C the 2 that didn't grow below that, and the 7 that didn't decompose (1 with graphite)."], "members": [{"member": "W((CH3)3CN)2(N(CH3)2)2", "note": "Any metal from the precursor by itself grows at this compound face's rates, though it would soon cover the face, so such growth may be false. The precursor's carbon has no sink in the model's main runs, so any that stays shuts the face, and limits the growth by assumption. A lack of deposition by the precursor alone, or a window's upper end, is therefore no sign that it's stable. In the other limit, if its carbon can also become graphite with no barrier, which may be too easy, the precursor alone first goes on depositing at 600 °C in rev-vdW-DF2. Only bare C atoms and chains become graphite, so any other fragments can jam the face, and delay that by over 100 K. Near or below the simulated amounts of N* and Si*, DFT's layers rebuild the face or react, so their saturation is unsure, and a real face may go on reacting.", "rev-vdW-DF2": 0.0, "r²SCAN+rVV10": 0.0, "optB88-vdW": 0.0, "RPBE": 0.0}, {"member": "W(C6H6)2", "note": "The precursor's carbon has no sink in the model's main runs, so any that stays shuts the face, and limits the growth by assumption. A lack of deposition by the precursor alone, or a window's upper end, is therefore no sign that it's stable. In the other limit, if its carbon can also become graphite with no barrier, which may be too easy, the precursor alone first goes on depositing at 650 °C in rev-vdW-DF2. Only bare C atoms and chains become graphite, so any other fragments can jam the face, and delay that by over 100 K. Near or below the simulated amounts of Si*, DFT's layers rebuild the face or react, so their saturation is unsure, and a real face may go on reacting.", "rev-vdW-DF2": 0.0, "r²SCAN+rVV10": 0.0, "optB88-vdW": 0.0, "RPBE": 0.0}, {"member": "W(CH3)6", "note": "Any metal from the precursor by itself grows at this compound face's rates, though it would soon cover the face, so such growth may be false. The precursor's carbon has no sink in the model's main runs, so any that stays shuts the face, and limits the growth by assumption. A lack of deposition by the precursor alone, or a window's upper end, is therefore no sign that it's stable. In the other limit, if its carbon can also become graphite with no barrier, which may be too easy, the precursor alone first goes on depositing at 275 °C in rev-vdW-DF2. Only bare C atoms and chains become graphite, so any other fragments can jam the face, and delay that by over 100 K. Near or below the simulated amounts of CHC* and Si*, DFT's layers rebuild the face or react, so their saturation is unsure, and a real face may go on reacting.", "rev-vdW-DF2": 0.0, "r²SCAN+rVV10": 0.0, "optB88-vdW": 0.0, "RPBE": 0.0}, {"member": "W(CO)6", "note": "Any metal from the precursor by itself grows at this compound face's rates, though it would soon cover the face, so such growth may be false. The precursor's carbon has no sink in the model's main runs, so any that stays shuts the face, and limits the growth by assumption. A lack of deposition by the precursor alone, or a window's upper end, is therefore no sign that it's stable. In the other limit, if its carbon can also become graphite with no barrier, which may be too easy, the precursor alone first goes on depositing at 250 °C in rev-vdW-DF2. Only bare C atoms and chains become graphite, so any other fragments can jam the face, and delay that by over 100 K. Near or below the simulated amounts of CHC* and Si*, DFT's layers rebuild the face or react, so their saturation is unsure, and a real face may go on reacting.", "rev-vdW-DF2": 0.0, "r²SCAN+rVV10": 0.0, "optB88-vdW": 0.0, "RPBE": 0.0}, {"member": "WBr5", "note": "With shared crowding, 0 K. At 350 °C rev-vdW-DF2 favours solid SiC after SiH3CH3, by 0.68 eV an atom. The model keeps such atoms on top, for another dose to remove, so a real film may be less pure, or that solid. Any metal from the precursor by itself grows at this compound face's rates, though it would soon cover the face, so such growth may be false. WBr4 (which is assumed to be as volatile as WCl4) leaves as fast as its vapour pressure in the model allows at 150 °C in rev-vdW-DF2; 200 °C in optB88-vdW. That rate is an upper bound, and the pressure can be several powers of ten off, so any etching, onset or end of growth there is unsure. Whether the film grows up to 400 °C in rev-vdW-DF2 is reversed if a metal atom can join or leave the film with one halogen, as at a kink. In rev-vdW-DF2 at 300 to 400 °C a dose converts or removes nearly all of the main solid in the one layer within reach, so with a deeper reach it might go on. Near or below the simulated amounts of Br*, CHC* and Si*, DFT's layers rebuild the face or react, so their saturation is unsure, and a real face may go on reacting.", "rev-vdW-DF2": 100.0, "r²SCAN+rVV10": 50.0, "optB88-vdW": 75.0, "RPBE": 0.0}, {"member": "WCl5", "note": "With shared crowding, 0 K. At 350 °C rev-vdW-DF2 favours solid WCl3 after WCl5, by 0.12 eV an atom; and C after SiH3CH3, by 0.67 eV an atom. The model keeps such atoms on top, for another dose to remove, so a real film may be less pure, or that solid. WCl4 leaves as fast as its vapour pressure in the model allows at 125 to 150 °C in rev-vdW-DF2; 75 °C in r²SCAN+rVV10; 175 °C in optB88-vdW. That rate is an upper bound, and the pressure can be several powers of ten off, so any etching, onset or end of growth there is unsure. Up to 400 °C the film is etched as WCl4 in only some functionals (375 to 400 °C in RPBE), so that may be their error. Whether the film grows up to 400 °C in rev-vdW-DF2 is reversed if a metal atom can join or leave the film with one halogen, as at a kink. In rev-vdW-DF2 at 300 to 400 °C a dose converts or removes nearly all of the main solid in the one layer within reach, so with a deeper reach it might go on. Near or below the simulated amounts of CHC*, Cl* and Si*, DFT's layers rebuild the face or react, so their saturation is unsure, and a real face may go on reacting.", "rev-vdW-DF2": 75.0, "r²SCAN+rVV10": 25.0, "optB88-vdW": 100.0, "RPBE": 0.0}, {"member": "WCl6", "note": "With shared crowding, 0 K. At 375 °C rev-vdW-DF2 favours solid WCl3 after WCl6, by 0.11 eV an atom; and SiC after SiH3CH3, by 0.77 eV an atom. The model keeps such atoms on top, for another dose to remove, so a real film may be less pure, or that solid. Up to 400 °C the film is etched as WCl5 in only some functionals (325 °C in RPBE), so that may be their error. Up to 400 °C the film is etched as WCl4 in only some functionals (350 to 400 °C in RPBE), so that may be their error. Whether the film grows up to 400 °C in rev-vdW-DF2 is reversed if a metal atom can join or leave the film with one halogen, as at a kink. In rev-vdW-DF2 at 300 to 400 °C a dose converts or removes nearly all of the main solid in the one layer within reach, so with a deeper reach it might go on. Near or below the simulated amounts of CHC*, Cl* and Si*, DFT's layers rebuild the face or react, so their saturation is unsure, and a real face may go on reacting.", "rev-vdW-DF2": 50.0, "r²SCAN+rVV10": 0.0, "optB88-vdW": 50.0, "RPBE": 0.0}, {"member": "WF6", "note": "With shared crowding, 0 K. At 350 °C rev-vdW-DF2 favours solid SiC after SiH3CH3, by 0.68 eV an atom. The model keeps such atoms on top, for another dose to remove, so a real film may be less pure, or that solid. At 175 °C in rev-vdW-DF2, where no growth is given, W starts to deposit within 200 more cycles, though perhaps not as the pure film. A functional was run so long at one temperature at most, so growth may start late at others too. In rev-vdW-DF2 at 300 to 400 °C a dose converts or removes nearly all of the main solid in the one layer within reach, so with a deeper reach it might go on. Near or below the simulated amounts of CHC*, F* and Si*, DFT's layers rebuild the face or react, so their saturation is unsure, and a real face may go on reacting.", "rev-vdW-DF2": 75.0, "r²SCAN+rVV10": 50.0, "optB88-vdW": 100.0, "RPBE": 0.0}, {"member": "WO2Cl2", "note": "SiO leaves as fast as its vapour pressure in the model allows at 550 to 650 °C in rev-vdW-DF2; 550 to 650 °C in optB88-vdW; 425 to 475 °C in RPBE. That rate is an upper bound, and the pressure can be several powers of ten off, so any etching, onset or end of growth there is unsure. In rev-vdW-DF2 WO2Cl2's dose is over 10,000 times its vapour pressure at 50 °C, so it would probably just condense there. The model doesn't let it, so any growth there may be false. At 400 °C in r²SCAN+rVV10 the cycles don't settle, but swing, and their mean is given. Such swings need the model's uniform layer, and may not be real. Near or below the simulated amounts of O* and Si*, DFT's layers rebuild the face or react, so their saturation is unsure, and a real face may go on reacting.", "rev-vdW-DF2": 0.0, "r²SCAN+rVV10": 0.0, "optB88-vdW": 0.0, "RPBE": 0.0}, {"member": "WOCl4", "note": "SiO or WOCl3 leaves as fast as its vapour pressure in the model allows at 550 to 600 °C in rev-vdW-DF2; 150 and 550 to 650 °C in optB88-vdW; 425 to 450 °C in RPBE. That rate is an upper bound, and the pressure can be several powers of ten off, so any etching, onset or end of growth there is unsure. Near or below the simulated amounts of O* and Si*, DFT's layers rebuild the face or react, so their saturation is unsure, and a real face may go on reacting.", "rev-vdW-DF2": 0.0, "r²SCAN+rVV10": 0.0, "optB88-vdW": 0.0, "RPBE": 0.0}, {"member": "WOF4", "note": "SiO leaves as fast as its vapour pressure in the model allows at 550 to 600 °C in rev-vdW-DF2; 550 to 650 °C in optB88-vdW. That rate is an upper bound, and the pressure can be several powers of ten off, so any etching, onset or end of growth there is unsure. Near or below the simulated amounts of F*, O* and Si*, DFT's layers rebuild the face or react, so their saturation is unsure, and a real face may go on reacting.", "rev-vdW-DF2": 0.0, "r²SCAN+rVV10": 0.0, "optB88-vdW": 0.0, "RPBE": 0.0}], "agreement": {"margin": 25.0, "all methods but RPBE": {"on_each_member's_sign": {"agree": 2, "disagree": 0, "too_close_to_tell": 9}, "on_each_pair's_order": {"agree": 14, "disagree": 0, "too_close_to_tell": 41}}, "all methods": {"on_each_member's_sign": {"agree": 0, "disagree": 0, "too_close_to_tell": 11}, "on_each_pair's_order": {"agree": 0, "disagree": 0, "too_close_to_tell": 55}}, "r²SCAN+rVV10 against rev-vdW-DF2": {"on_each_member's_sign": {"agree": 2, "disagree": 0, "too_close_to_tell": 9}, "on_each_pair's_order": {"agree": 15, "disagree": 0, "too_close_to_tell": 40}, "mean_difference": -15.9, "mean_absolute_difference_as_percent_of_the_mean_size": 58.3, "mean_absolute_difference_in_changes_between_members_as_percent_of_their_mean_size": 57.8}, "optB88-vdW against rev-vdW-DF2": {"on_each_member's_sign": {"agree": 4, "disagree": 0, "too_close_to_tell": 7}, "on_each_pair's_order": {"agree": 28, "disagree": 0, "too_close_to_tell": 27}, "mean_difference": 2.27, "mean_absolute_difference_as_percent_of_the_mean_size": 25.0, "mean_absolute_difference_in_changes_between_members_as_percent_of_their_mean_size": 31.1}, "RPBE against rev-vdW-DF2": {"on_each_member's_sign": {"agree": 0, "disagree": 0, "too_close_to_tell": 11}, "on_each_pair's_order": {"agree": 0, "disagree": 0, "too_close_to_tell": 55}, "mean_difference": -27.3, "mean_absolute_difference_as_percent_of_the_mean_size": 100.0, "mean_absolute_difference_in_changes_between_members_as_percent_of_their_mean_size": 100.0}}}]}